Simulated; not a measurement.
{"series": "Ordered monolayers: R = phenyl; bare GaN(10-10); 2.43 molecules per nm²", "what_changes": "the head", "about": "These values are gathered from the members' own records, and the series may have further members that aren't given here. A pair of members is compared in the methods that have both. The methods disagree on it if two put it in opposite orders, each by more than any stated margin, and it's otherwise too close to tell if one is within that margin. Signs are counted likewise. A percentage is null where the mean size is within the margin. Agreement between methods doesn't show that they're right.", "quantities": [{"quantity": "the energy of the equation, per molecule, in eV", "methods_and_checks": ["Plane-wave PAW DFT in VASP 6.6.1, at 0 K with no vibrations. rev-vdW-DF2 relaxed the structures, and r²SCAN+rVV10, optB88-vdW and BEEF-vdW are single points on those. These calculations missed our marks against measured monolayers, as their changes of work function are off by 69 to 87%, mostly too negative, and their energies are unchecked. A second, harder search of 55 random layers found a packing over 0.1 eV lower for 3 of them, by up to 0.3 eV (16%). It moved their changes of work function, which depend strongly on the packing, by about 0.14 eV (12%) on average, and by up to 1.6 eV."], "members": [{"member": "R–COOH → RCOO* + H*", "rev-vdW-DF2": -3.66, "r²SCAN+rVV10": -4.01, "optB88-vdW": -3.9, "BEEF-vdW": -3.39}, {"member": "R–NH₂ → RNH₂*", "note": "Protons moved as it relaxed. In each cell the molecules have given 2 to the face, where by the equation they give none. The values are of the relaxed structure.", "rev-vdW-DF2": -2.53, "r²SCAN+rVV10": -2.81, "optB88-vdW": -2.71, "BEEF-vdW": -2.14}, {"member": "R–OH → RO* + H*", "rev-vdW-DF2": -3.12, "r²SCAN+rVV10": -3.42, "optB88-vdW": -3.32, "BEEF-vdW": -2.74}, {"member": "R–PO(OH)₂ → RPO₃H* + H*", "note": "Protons moved as it relaxed. In each cell the molecules have given 4 to the face, where by the equation they give 2. The values are of the relaxed structure.", "rev-vdW-DF2": -5.27, "r²SCAN+rVV10": -5.7, "optB88-vdW": -5.53, "BEEF-vdW": -4.95}, {"member": "R–SH → RS* + H*", "rev-vdW-DF2": -3.21, "r²SCAN+rVV10": -3.51, "optB88-vdW": -3.4, "BEEF-vdW": -2.75}, {"member": "R–SO₃H → RSO₃* + H*", "rev-vdW-DF2": -3.98, "r²SCAN+rVV10": -4.36, "optB88-vdW": -4.26, "BEEF-vdW": -3.68}], "agreement": {"margin": 0.1, "all methods": {"on_each_member's_sign": {"agree": 6, "disagree": 0}, "on_each_pair's_order": {"agree": 14, "disagree": 0, "too_close_to_tell": 1}}, "r²SCAN+rVV10 against rev-vdW-DF2": {"on_each_member's_sign": {"agree": 6, "disagree": 0}, "on_each_pair's_order": {"agree": 14, "disagree": 0, "too_close_to_tell": 1}, "mean_difference": -0.34, "mean_absolute_difference_as_percent_of_the_mean_size": 9.4, "mean_absolute_difference_in_changes_between_members_as_percent_of_their_mean_size": 6.2}, "optB88-vdW against rev-vdW-DF2": {"on_each_member's_sign": {"agree": 6, "disagree": 0}, "on_each_pair's_order": {"agree": 14, "disagree": 0, "too_close_to_tell": 1}, "mean_difference": -0.225, "mean_absolute_difference_as_percent_of_the_mean_size": 6.2, "mean_absolute_difference_in_changes_between_members_as_percent_of_their_mean_size": 4.5}, "BEEF-vdW against rev-vdW-DF2": {"on_each_member's_sign": {"agree": 6, "disagree": 0}, "on_each_pair's_order": {"agree": 14, "disagree": 0, "too_close_to_tell": 1}, "mean_difference": 0.353, "mean_absolute_difference_as_percent_of_the_mean_size": 9.7, "mean_absolute_difference_in_changes_between_members_as_percent_of_their_mean_size": 7.7}}}, {"quantity": "the change of work function, in eV", "methods_and_checks": ["Plane-wave PAW DFT in VASP 6.6.1, at 0 K with no vibrations. rev-vdW-DF2 relaxed the structures, and r²SCAN+rVV10, optB88-vdW and BEEF-vdW are single points on those. These calculations missed our marks against measured monolayers, as their changes of work function are off by 69 to 87%, mostly too negative, and their energies are unchecked. A second, harder search of 55 random layers found a packing over 0.1 eV lower for 3 of them, by up to 0.3 eV (16%). It moved their changes of work function, which depend strongly on the packing, by about 0.14 eV (12%) on average, and by up to 1.6 eV."], "members": [{"member": "R–COOH → RCOO* + H*", "rev-vdW-DF2": -1.33, "r²SCAN+rVV10": -1.31, "optB88-vdW": -1.33, "BEEF-vdW": -1.25}, {"member": "R–NH₂ → RNH₂*", "note": "Protons moved as it relaxed. In each cell the molecules have given 2 to the face, where by the equation they give none. The values are of the relaxed structure.", "rev-vdW-DF2": -1.11, "r²SCAN+rVV10": -1.08, "optB88-vdW": -1.1, "BEEF-vdW": -1.01}, {"member": "R–OH → RO* + H*", "rev-vdW-DF2": -0.86, "r²SCAN+rVV10": -0.83, "optB88-vdW": -0.86, "BEEF-vdW": -0.77}, {"member": "R–PO(OH)₂ → RPO₃H* + H*", "note": "Protons moved as it relaxed. In each cell the molecules have given 4 to the face, where by the equation they give 2. The values are of the relaxed structure.", "rev-vdW-DF2": 0.46, "r²SCAN+rVV10": 0.57, "optB88-vdW": 0.47, "BEEF-vdW": 0.62}, {"member": "R–SH → RS* + H*", "rev-vdW-DF2": -0.68, "r²SCAN+rVV10": -0.64, "optB88-vdW": -0.67, "BEEF-vdW": -0.6}, {"member": "R–SO₃H → RSO₃* + H*", "rev-vdW-DF2": -0.61, "r²SCAN+rVV10": -0.56, "optB88-vdW": -0.6, "BEEF-vdW": -0.52}], "agreement": {"margin": 0.3, "all methods": {"on_each_member's_sign": {"agree": 6, "disagree": 0}, "on_each_pair's_order": {"agree": 10, "disagree": 0, "too_close_to_tell": 5}}, "r²SCAN+rVV10 against rev-vdW-DF2": {"on_each_member's_sign": {"agree": 6, "disagree": 0}, "on_each_pair's_order": {"agree": 10, "disagree": 0, "too_close_to_tell": 5}, "mean_difference": 0.0467, "mean_absolute_difference_as_percent_of_the_mean_size": 5.5, "mean_absolute_difference_in_changes_between_members_as_percent_of_their_mean_size": 4.9}, "optB88-vdW against rev-vdW-DF2": {"on_each_member's_sign": {"agree": 6, "disagree": 0}, "on_each_pair's_order": {"agree": 10, "disagree": 0, "too_close_to_tell": 5}, "mean_difference": 0.00667, "mean_absolute_difference_as_percent_of_the_mean_size": 0.8, "mean_absolute_difference_in_changes_between_members_as_percent_of_their_mean_size": 0.8}, "BEEF-vdW against rev-vdW-DF2": {"on_each_member's_sign": {"agree": 6, "disagree": 0}, "on_each_pair's_order": {"agree": 10, "disagree": 0, "too_close_to_tell": 5}, "mean_difference": 0.1, "mean_absolute_difference_as_percent_of_the_mean_size": 11.9, "mean_absolute_difference_in_changes_between_members_as_percent_of_their_mean_size": 4.3}}}]}